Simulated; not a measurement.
{"series": "Adsorption of water and the alcohols, ROH, on bare β-Si₃N₄(0001)", "what_changes": "the group R", "about": "These values are gathered from the members' own records, and the series may have further members that aren't given here. A pair of members is compared in the methods that have both. The methods disagree on it if two put it in opposite orders, each by more than any stated margin, and it's otherwise too close to tell if one is within that margin. Signs are counted likewise. A percentage is null where the mean size is within the margin. Agreement between methods doesn't show that they're right.", "quantities": [{"quantity": "adsorption energy, in eV", "methods_and_checks": ["Plane-wave PAW DFT, with one adsorbate in a periodic slab's cell. A learned potential proposed the poses, r²SCAN+rVV10 relaxed the best, and the other functionals took its lowest structure, which they relaxed again on metals and left as it was elsewhere, so another form may be lower in them. Each value is for the lowest structure found in which the adsorbate stays whole, counted from the clean slab and the free adsorbate, and is negative for binding. A member that reacted in every start, or in effect in its lowest structure, is missing. Reactions weren't searched for and no barrier was calculated, so a member with no remark on a lower product may be only metastable too. Members can also differ in their cell, as each one's coverage shows, and unlike surfaces in their slab's thickness and in how fully they're ended."], "members": [{"member": "MeOH", "note": "0.7 per nm²; H bonded to the surface's Si at 1.71 Å, hydrogen-bonded; counted from a metastable form of the clean slab; the search also met a lower product of a reaction, at -3.98 eV in r²SCAN+rVV10; its class is unchecked against measurements", "r²SCAN+rVV10": -0.85, "rev-vdW-DF2": -0.78, "RPBE-D3": -0.71, "HSE06-D3": -0.79, "ωB97M-V": -0.6}, {"member": "EtOH", "note": "0.7 per nm²; O bonded to the surface's Si at 1.80 Å; counted from a metastable form of the clean slab; the search also met a lower product of a reaction, at -4.03 eV in r²SCAN+rVV10; its class is unchecked against measurements; its own record has a doubt. ", "r²SCAN+rVV10": -1.89, "rev-vdW-DF2": -1.68, "RPBE-D3": -1.5, "HSE06-D3": -1.9, "ωB97M-V": -1.94}, {"member": "iPrOH", "note": "0.7 per nm²; H partly bonded to the surface's Si at 1.90 Å, hydrogen-bonded; counted from a metastable form of the clean slab; the search also met a lower product of a reaction, at -4.01 eV in r²SCAN+rVV10; its class is unchecked against measurements", "r²SCAN+rVV10": -0.82, "rev-vdW-DF2": -0.69, "RPBE-D3": -0.64, "HSE06-D3": -0.88, "ωB97M-V": -0.82}], "agreement": {"margin": 0.05, "all methods": {"on_each_member's_sign": {"agree": 3, "disagree": 0}, "on_each_pair's_order": {"agree": 2, "disagree": 1}}, "rev-vdW-DF2 against r²SCAN+rVV10": {"on_each_member's_sign": {"agree": 3, "disagree": 0}, "on_each_pair's_order": {"agree": 2, "disagree": 0, "too_close_to_tell": 1}, "mean_difference": 0.137, "mean_absolute_difference_as_percent_of_the_mean_size": 11.5, "mean_absolute_difference_in_changes_between_members_as_percent_of_their_mean_size": 13.1}, "RPBE-D3 against r²SCAN+rVV10": {"on_each_member's_sign": {"agree": 3, "disagree": 0}, "on_each_pair's_order": {"agree": 2, "disagree": 0, "too_close_to_tell": 1}, "mean_difference": 0.237, "mean_absolute_difference_as_percent_of_the_mean_size": 19.9, "mean_absolute_difference_in_changes_between_members_as_percent_of_their_mean_size": 23.4}, "HSE06-D3 against r²SCAN+rVV10": {"on_each_member's_sign": {"agree": 3, "disagree": 0}, "on_each_pair's_order": {"agree": 2, "disagree": 0, "too_close_to_tell": 1}, "mean_difference": -0.00333, "mean_absolute_difference_as_percent_of_the_mean_size": 3.7, "mean_absolute_difference_in_changes_between_members_as_percent_of_their_mean_size": 11.2}, "ωB97M-V against r²SCAN+rVV10": {"on_each_member's_sign": {"agree": 3, "disagree": 0}, "on_each_pair's_order": {"agree": 2, "disagree": 0, "too_close_to_tell": 1}, "mean_difference": 0.0667, "mean_absolute_difference_as_percent_of_the_mean_size": 8.4, "mean_absolute_difference_in_changes_between_members_as_percent_of_their_mean_size": 28.0}}}]}